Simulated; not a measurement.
{"series": "The (110) films of Mo (bcc), with N on the upper face", "what_changes": "the thickness", "about": "These values are gathered from the members' own records, and the series may have further members that aren't given here. A pair of members is compared in the methods that have both. The methods disagree on it if two put it in opposite orders, each by more than any stated margin, and it's otherwise too close to tell if one is within that margin. Signs are counted likewise. A percentage is null where the mean size is within the margin. Agreement between methods doesn't show that they're right.", "quantities": [{"quantity": "the ballistic conductance per area along [1-1-1], in 1/(fΩ m²)", "methods_and_checks": ["Plane-wave DFT in VASP, for perfect, free-standing cuts through the crystal, relaxed in r²SCAN, and scaled to each other method's lattice. The cover has one atom in every 2 repeats of the bare film, or 7.1 per nm². It's perfectly ordered, so it changes the bands but scatters nothing. Its atoms lie 3.2 Å apart, in rows that are 4.5 Å apart and run at 55° to [1-1-1] and 0° to [001]. Sizes are nominal. The ballistic conductance counts the open channels at 300 K, and isn't a resistivity. It hasn't been checked against measurements."], "members": [{"member": "0.67 nm, of Mo6N", "r²SCAN": 0.941, "PBEsol": 1.01, "RPBE": 0.964}, {"member": "1.12 nm, of Mo10N", "r²SCAN": 0.904, "PBEsol": 0.975, "RPBE": 0.927}, {"member": "1.78 nm, of Mo16N", "r²SCAN": 0.991, "PBEsol": 1.05, "RPBE": 1.0}, {"member": "2.90 nm, of Mo26N", "r²SCAN": 0.968, "PBEsol": 1.03, "RPBE": 0.974}], "agreement": {"margin": 0.04, "all methods": {"on_each_member's_sign": {"agree": 4, "disagree": 0}, "on_each_pair's_order": {"agree": 2, "disagree": 0, "too_close_to_tell": 4}}, "PBEsol against r²SCAN": {"on_each_member's_sign": {"agree": 4, "disagree": 0}, "on_each_pair's_order": {"agree": 2, "disagree": 0, "too_close_to_tell": 4}, "mean_difference": 0.0653, "mean_absolute_difference_as_percent_of_the_mean_size": 6.9, "mean_absolute_difference_in_changes_between_members_as_percent_of_their_mean_size": 14.9}, "RPBE against r²SCAN": {"on_each_member's_sign": {"agree": 4, "disagree": 0}, "on_each_pair's_order": {"agree": 2, "disagree": 0, "too_close_to_tell": 4}, "mean_difference": 0.0153, "mean_absolute_difference_as_percent_of_the_mean_size": 1.6, "mean_absolute_difference_in_changes_between_members_as_percent_of_their_mean_size": 22.6}}}, {"quantity": "the ballistic conductance per area along [001], in 1/(fΩ m²)", "methods_and_checks": ["Plane-wave DFT in VASP, for perfect, free-standing cuts through the crystal, relaxed in r²SCAN, and scaled to each other method's lattice. The cover has one atom in every 2 repeats of the bare film, or 7.1 per nm². It's perfectly ordered, so it changes the bands but scatters nothing. Its atoms lie 3.2 Å apart, in rows that are 4.5 Å apart and run at 55° to [1-1-1] and 0° to [001]. Sizes are nominal. The ballistic conductance counts the open channels at 300 K, and isn't a resistivity. It hasn't been checked against measurements."], "members": [{"member": "0.67 nm, of Mo6N", "r²SCAN": 0.901, "PBEsol": 0.939, "RPBE": 0.908}, {"member": "1.12 nm, of Mo10N", "r²SCAN": 0.807, "PBEsol": 0.856, "RPBE": 0.822}, {"member": "1.78 nm, of Mo16N", "r²SCAN": 0.877, "PBEsol": 0.933, "RPBE": 0.909}, {"member": "2.90 nm, of Mo26N", "r²SCAN": 0.919, "PBEsol": 0.96, "RPBE": 0.918}], "agreement": {"margin": 0.04, "all methods": {"on_each_member's_sign": {"agree": 4, "disagree": 0}, "on_each_pair's_order": {"agree": 3, "disagree": 0, "too_close_to_tell": 3}}, "PBEsol against r²SCAN": {"on_each_member's_sign": {"agree": 4, "disagree": 0}, "on_each_pair's_order": {"agree": 3, "disagree": 0, "too_close_to_tell": 3}, "mean_difference": 0.046, "mean_absolute_difference_as_percent_of_the_mean_size": 5.3, "mean_absolute_difference_in_changes_between_members_as_percent_of_their_mean_size": 17.2}, "RPBE against r²SCAN": {"on_each_member's_sign": {"agree": 4, "disagree": 0}, "on_each_pair's_order": {"agree": 3, "disagree": 0, "too_close_to_tell": 3}, "mean_difference": 0.0132, "mean_absolute_difference_as_percent_of_the_mean_size": 1.6, "mean_absolute_difference_in_changes_between_members_as_percent_of_their_mean_size": 29.7}}}, {"quantity": "the adsorption energy over half a molecule, in eV", "methods_and_checks": ["Plane-wave DFT in VASP, for perfect, free-standing cuts through the crystal, relaxed in r²SCAN, and scaled to each other method's lattice. The cover has one atom in every 2 repeats of the bare film, or 7.1 per nm². It's perfectly ordered, so it changes the bands but scatters nothing. Its atoms lie 3.2 Å apart, in rows that are 4.5 Å apart and run at 55° to [1-1-1] and 0° to [001]. Sizes are nominal. The ballistic conductance counts the open channels at 300 K, and isn't a resistivity. It hasn't been checked against measurements."], "members": [{"member": "0.67 nm, of Mo6N", "r²SCAN": -1.73, "PBEsol": -1.79, "RPBE": -1.3}, {"member": "1.12 nm, of Mo10N", "r²SCAN": -1.65, "PBEsol": -1.72, "RPBE": -1.23}, {"member": "1.78 nm, of Mo16N", "r²SCAN": -1.65, "PBEsol": -1.72, "RPBE": -1.23}, {"member": "2.90 nm, of Mo26N", "r²SCAN": -1.66, "PBEsol": -1.72, "RPBE": -1.23}], "agreement": {"margin": 0.03, "all methods": {"on_each_member's_sign": {"agree": 4, "disagree": 0}, "on_each_pair's_order": {"agree": 3, "disagree": 0, "too_close_to_tell": 3}}, "PBEsol against r²SCAN": {"on_each_member's_sign": {"agree": 4, "disagree": 0}, "on_each_pair's_order": {"agree": 3, "disagree": 0, "too_close_to_tell": 3}, "mean_difference": -0.065, "mean_absolute_difference_as_percent_of_the_mean_size": 3.9, "mean_absolute_difference_in_changes_between_members_as_percent_of_their_mean_size": 16.0}, "RPBE against r²SCAN": {"on_each_member's_sign": {"agree": 4, "disagree": 0}, "on_each_pair's_order": {"agree": 3, "disagree": 0, "too_close_to_tell": 3}, "mean_difference": 0.425, "mean_absolute_difference_as_percent_of_the_mean_size": 25.4, "mean_absolute_difference_in_changes_between_members_as_percent_of_their_mean_size": 16.0}}}]}